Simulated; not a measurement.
{"material": "C2/c Pd₅B₂(201) on P6₃22 BaAl₂O₄(0001)", "family": "metals on semiconductors and insulators", "design": {"substrate": "BaAl2O4", "film": "Pd5B2", "fit": 1}, "method": "One abrupt interface between two stoichiometric slabs in vacuum, at 0 K, with the film strained to the substrate. Indices are on the axes of each space group's standard setting. Each crystal was relaxed beforehand in r²SCAN+rVV10 in VASP. The learned potential PET-MAD ranked its faces and endings, and with D3 chose the arrangement, and but for magnetic metals and some other magnets set the film's thinning and inner displacements and each slab's far face, which DFT holds as they are. r²SCAN+rVV10 in our DFT code (PAW, 480 eV, dipole correction) relaxed up to 6 Å on each side of the interface, and the same atoms of each slab alone, for up to three pairs of endings. The values are those of the pair with the highest work of separation less the cost of its two cuts, which is the potential's less what the bare slabs gain in DFT. Band edges are those of the unstrained bulk crystals in HSE06, plus any spin–orbit shift from r²SCAN in VASP, lined up by the atoms' potentials in each slab's middle, and followed to the interface along any field there.", "check_against_measurements": {"summary": "The barriers were compared with published measurements on 249 pairs, whatever face was measured and with a pair's two barriers related by its measured gap, and were 0.45 eV off for electrons and 0.53 for holes (root mean square), with the largest misses on wide gaps. Their differences between two substrates under one metal beat predicting none, though for electrons only narrowly without the gaps of over 5 eV, but those between two metals on one substrate didn't: they were 0.44 eV off against 0.38, though 70% of those measured at 0.2 eV or more had the right sign. The works were compared with those of 62 pairs, mostly from liquid drops on ceramics or glass and then raised by 28% (the median by which the solid metals' calculated surface energies exceed their liquids' measured surface tensions), and were 0.76 J/m² too high on average, most of all on nitrides, SiC and diamond, and their differences were worse than predicting none (1.04 against 0.54 J/m²). The dipole is unchecked. Where two metals' barriers were calculated to differ by 0.65 eV or more, the measured difference was typically a third of that, so a ranking of metals is the calculation's, and may not hold in real contacts. The 25 electron barriers that were calculated at 0.6 eV or less, with 1.5 eV or more for holes, were 0.5 eV too low on average. About a fifth of the library was added after this comparison: most of its magnets, ordered alloys and semimetals, every crystal of over 24 atoms, and those with Pr, Nd or a noble gas. Eleven electron barriers with those metals, seven of them Cr's, were then 0.77 eV off, or 0.43 without Cr on BN, which was 2.2 eV too low. Three more were stopped unfinished.", "properties": {"electron barrier": {"bar": "missed, with an error in a change of substrate of 0.63 eV, against a bar of 0.40 and 1.31 for predicting no change", "least_change_taken_as_resolved": "0.65 eV"}, "hole barrier": {"bar": "missed, with an error in a change of substrate of 0.80 eV, against a bar of 0.40 and 1.71 for predicting no change", "least_change_taken_as_resolved": "0.8 eV"}}, "failed": {"a barrier's change between two metals on one substrate": "an error of 0.44 eV, against a bar of 0.40 and 0.38 for predicting no change", "work of separation": "an error in a change of 1.04 J/m², against a bar of 0.45 and 0.54 for predicting no change"}}, "known_limit": "Against measurements of liquid metals on crystals with a gap, this method's works of separation did worse than predicting no change. They are those of ideal, clean faces, and can be many times the measured ones, above all on diamond, SiC and nitrides.", "warnings": ["Nothing tests how far the two crystals would react in time, or whether this interface could be grown. Other faces, endings or oxygen contents can give very different values."], "substrate": {"formula": "BaAl2O4", "space_group": "P6_322", "lattice_lengths_A": [5.183, 5.183, 8.867], "face": "(0001)", "cells_in_the_ending": 1, "outer_planes_before_relaxing": "Al, O₃ at 0.5 Å, Al at 1.0 Å, BaO at 2.7 Å", "on_the_relaxed_bare_face": "each element's outermost atom lies at a depth of 0.0 Å for Al, 0.2 Å for O and 2.4 Å for Ba", "hse06_gap_eV": 5.63, "r2scan_rvv10_gap_without_spin_orbit_coupling_eV": 4.43, "spin_orbit_coupling_included": true, "bare_ionisation_energy_eV": 7.17, "bare_electron_affinity_eV": 1.54}, "film": {"formula": "Pd5B2", "space_group": "C2/c", "lattice_lengths_A": [12.818, 4.963, 5.477], "face": "(201)", "cells_in_the_ending": 1, "outer_planes_before_relaxing": "Pd, Pd at 0.9 Å, Pd₃B at 1.4 Å, B at 1.6 Å", "on_the_relaxed_bare_face": "each element's outermost atom lies at a depth of 0.0 Å for Pd and 1.1 Å for B", "note": "The lattice lengths are the unstrained crystal's, and the bare levels the strained film's.", "bare_work_function_eV": 4.64}, "fit": "2 cells of Pd₅B₂(201) on 4 of BaAl₂O₄(0001), with [010] along [11-20], in 93.1 Å² and 224 atoms; the film is strained by +4.5% and +0.5% in the plane and −3.0% along its normal", "values": {"electron_barrier_eV": 2.49, "hole_barrier_eV": 3.14, "work_of_separation_J_per_m2": 1.28, "shortest_distance_across_A": 2.2, "interface_dipole_eV": 0.61}, "standard_errors": {"work_of_separation_J_per_m2": 0.03, "electron_barrier_eV": 0.06, "hole_barrier_eV": 0.06, "interface_dipole_eV": 0.14, "shortest_distance_across_A": 0.39}, "definitions": {"electron_barrier_eV": "The substrate's conduction edge less the Fermi level.", "hole_barrier_eV": "The Fermi level less the substrate's valence edge.", "work_of_separation_J_per_m2": "The energy to part the interface into two relaxed slabs, with the film still strained.", "shortest_distance_across_A": "The shortest distance between an atom of the substrate and one of the film.", "interface_dipole_eV": "How far joining raises the film's levels against the substrate's, from where a common vacuum level puts them.", "standard_errors": "Rough allowances for tied endings, a field in a slab, charge in r²SCAN's bands or a semimetal's gap on the k-mesh. They aren't statistical, and leave out the method's own error."}, "search": ["the learned potential PET-MAD, with D3's dispersion, relaxed 120 placings of 6 pairs of endings, and has a work of separation of 1.44 J/m² for this one", "BaAl₂O₄ ends, before relaxing and in one cell of its face, in Al, O₃ at 0.5 Å, Al at 1.0 Å, BaO at 2.7 Å", "Pd₅B₂ ends, before relaxing and in one cell of its face, in Pd, Pd at 0.9 Å, Pd₃B at 1.4 Å, B at 1.6 Å"], "other_endings": ["in the same DFT with Pd₅B₂ ending in Pd, Pd₃B at 0.5 Å, B at 0.8 Å, Pd at 1.1 Å, which ranks 0.00 J/m² behind: electron barrier 2.59 eV, hole barrier 3.05 eV, dipole +0.69 eV and work of separation 1.21 J/m², with a bare work function of 4.82 eV for Pd₅B₂ and Pd–O nearest across (its joined cell's furthest atom, of O, moved 0.72 Å)", "in the same DFT with Pd₅B₂ ending in Pd₃B, B at 0.4 Å, Pd at 0.8 Å, Pd at 1.6 Å, which ranks 0.03 J/m² behind: electron barrier 2.38 eV, hole barrier 3.26 eV, dipole +0.90 eV and work of separation 1.25 J/m², with a bare work function of 4.82 eV for Pd₅B₂ and B–O nearest across (its joined cell's furthest atom, of B, moved 0.82 Å)", "another pair of endings ties with the first, in this ranking or in the potential's alone, so its values could have come first"], "bonding": "shortest distance across 2.20 Å (Pd–O, the film's atom first); contacts within 1.17 times their covalent radii and 0.7 Å of both atoms' shortest: Pd–O 5.4 per nm² at 2.20–2.39 Å, Pd–Al 12.9 per nm² at 2.43–3.02 Å", "structure": {"cell_A": [[5.183, 0.0, 0.0], [0.0, 17.956, 0.0], [0.0, 0.0, 46.08]], "symbols": "Ba O Al O O O Al Ba O Al O O O Al Ba O Al O O O Al Ba O Al O O O Al Ba O Al O O O Al Ba O Al O O O Al Ba O Al O O O Al Ba O Al O O O Al Ba O Al O O O Al Ba O Al O O O Al Ba O Al O O O Al Ba O Al O O O Al Ba O Al O O O Al Ba O Al O O O Al Ba O Al O O O Al Ba O Al O O O Al Ba O Al O O O Al Ba O Al O O O Al Ba O Al O O O Al Ba O Al O O O Al B Pd Pd Pd B Pd Pd B Pd Pd Pd B Pd Pd B Pd Pd Pd B Pd Pd B Pd Pd Pd B Pd Pd B Pd Pd Pd B Pd Pd B Pd Pd Pd B Pd Pd B Pd Pd Pd B Pd Pd B Pd Pd Pd B Pd Pd B Pd Pd Pd B Pd Pd B Pd Pd Pd B Pd Pd B Pd Pd Pd B Pd Pd B Pd Pd Pd B Pd Pd", "substrate_atoms": 140, "positions_from_the_learned_potential_A": [[5.18, 17.96, 7.19], [2.6, 1.5, 6.94], [2.59, 1.5, 8.67], [3.5, 2.91, 9.25], [0.91, 1.58, 9.24], [0.77, 4.5, 9.25], [5.18, 2.99, 9.72], [5.18, 0.0, 11.46], [0.0, 2.99, 11.47], [-0.0, 2.99, 13.21], [4.41, 4.49, 13.68], [4.27, 1.58, 13.68], [1.68, 2.91, 13.68], [2.59, 1.5, 14.16], [0.0, 0.0, 15.9], [2.59, 1.5, 15.9], [2.59, 1.5, 17.64], [3.5, 2.91, 18.12], [0.91, 1.58, 18.12], [0.77, 4.49, 18.12], [-0.0, 2.99, 18.59], [0.0, 0.0, 20.33], [-0.0, 2.99, 20.33], [-0.0, 2.99, 22.07], [4.41, 4.49, 22.55], [4.27, 1.58, 22.55], [1.68, 2.91, 22.55], [2.59, 1.5, 23.01], [5.12, 0.05, 24.67], [2.63, 1.51, 24.73], [2.5, 1.62, 26.45], [3.43, 3.02, 26.88], [0.77, 1.67, 26.69], [0.77, 4.44, 27.1], [5.05, 2.98, 27.42], [2.59, 4.49, 7.19], [0.01, 5.98, 6.94], [5.18, 5.99, 8.67], [0.9, 7.4, 9.25], [3.51, 6.07, 9.24], [3.36, 8.99, 9.25], [2.59, 7.48, 9.72], [2.59, 4.49, 11.46], [2.59, 7.48, 11.47], [2.59, 7.48, 13.21], [1.82, 8.98, 13.68], [1.68, 6.07, 13.68], [4.27, 7.4, 13.68], [-0.0, 5.99, 14.16], [2.59, 4.49, 15.9], [-0.0, 5.99, 15.9], [-0.0, 5.99, 17.64], [0.91, 7.4, 18.12], [3.5, 6.07, 18.12], [3.36, 8.98, 18.12], [2.59, 7.48, 18.59], [2.59, 4.49, 20.33], [2.59, 7.48, 20.33], [2.59, 7.48, 22.07], [1.82, 8.98, 22.55], [1.68, 6.07, 22.55], [4.27, 7.4, 22.55], [5.18, 5.98, 23.05], [2.62, 4.51, 24.77], [5.13, 5.9, 24.8], [0.12, 5.96, 26.54], [1.17, 7.35, 26.76], [3.72, 6.13, 27.23], [3.5, 9.01, 26.88], [2.76, 7.54, 27.47], [5.18, 8.98, 7.19], [2.6, 10.47, 6.94], [2.59, 10.48, 8.67], [3.5, 11.89, 9.25], [0.91, 10.56, 9.24], [0.77, 13.47, 9.25], [5.18, 11.97, 9.72], [5.18, 8.98, 11.46], [0.0, 11.97, 11.47], [-0.0, 11.97, 13.21], [4.41, 13.47, 13.68], [4.27, 10.56, 13.68], [1.68, 11.89, 13.68], [2.59, 10.47, 14.16], [-0.0, 8.98, 15.9], [2.59, 10.47, 15.9], [2.59, 10.47, 17.64], [3.5, 11.89, 18.12], [0.91, 10.56, 18.12], [0.77, 13.47, 18.12], [-0.0, 11.97, 18.59], [-0.0, 8.98, 20.33], [-0.0, 11.97, 20.33], [-0.0, 11.97, 22.07], [4.41, 13.47, 22.55], [4.27, 10.56, 22.55], [1.68, 11.89, 22.55], [2.6, 10.48, 23.02], [0.06, 9.02, 24.74], [2.68, 10.51, 24.76], [2.74, 10.56, 26.49], [3.64, 11.98, 26.95], [1.02, 10.82, 26.84], [0.7, 13.68, 27.26], [0.06, 12.08, 27.61], [2.59, 13.47, 7.19], [0.01, 14.96, 6.94], [5.18, 14.96, 8.67], [0.9, 16.38, 9.25], [3.51, 15.04, 9.24], [3.36, 0.01, 9.25], [2.59, 16.46, 9.72], [2.59, 13.47, 11.46], [2.59, 16.46, 11.47], [2.59, 16.46, 13.21], [1.82, 17.96, 13.68], [1.68, 15.05, 13.68], [4.27, 16.38, 13.68], [5.18, 14.96, 14.16], [2.59, 13.47, 15.9], [5.18, 14.96, 15.9], [5.18, 14.96, 17.64], [0.91, 16.38, 18.12], [3.5, 15.05, 18.12], [3.36, 0.0, 18.12], [2.59, 16.46, 18.59], [2.59, 13.47, 20.33], [2.59, 16.46, 20.33], [2.59, 16.46, 22.07], [1.82, 17.96, 22.55], [1.68, 15.05, 22.55], [4.27, 16.38, 22.55], [5.18, 14.95, 23.05], [2.56, 13.47, 24.81], [5.15, 14.86, 24.81], [5.08, 15.07, 26.55], [0.78, 16.56, 26.84], [3.37, 15.26, 26.92], [3.24, 0.13, 26.98], [2.4, 16.64, 27.4], [2.77, 8.16, 38.76], [4.55, 4.57, 39.14], [3.93, 0.72, 38.96], [2.06, 6.18, 39.04], [5.17, 2.63, 38.63], [4.7, 7.45, 38.72], [1.23, 1.04, 38.09], [0.4, 5.79, 37.7], [3.72, 2.77, 37.21], [1.75, 7.83, 36.99], [1.25, 3.9, 37.38], [3.01, 0.77, 36.96], [3.62, 5.59, 36.71], [1.84, 17.18, 35.94], [2.51, 4.1, 35.54], [4.37, 0.87, 35.32], [1.04, 5.79, 35.38], [1.76, 2.05, 35.35], [2.56, 7.85, 34.99], [4.48, 3.68, 34.77], [3.52, 6.22, 34.0], [0.4, 2.18, 33.64], [1.0, 7.79, 33.56], [1.81, 3.97, 33.48], [1.05, 0.16, 33.37], [0.34, 5.77, 33.27], [3.64, 1.74, 32.83], [4.54, 4.31, 32.01], [2.63, 0.07, 31.86], [1.82, 5.86, 31.62], [1.28, 2.18, 31.55], [4.4, 7.14, 31.51], [2.67, 4.01, 31.03], [4.61, 17.78, 31.03], [3.76, 2.48, 29.95], [2.8, 7.24, 30.09], [1.06, 3.89, 29.53], [2.14, 0.23, 29.8], [3.51, 5.35, 29.48], [0.55, 1.74, 29.66], [0.94, 6.87, 29.28], [5.0, 0.34, 28.42], [0.18, 17.14, 38.76], [1.95, 13.55, 39.14], [1.34, 9.7, 38.96], [4.65, 15.16, 39.04], [2.58, 11.61, 38.63], [2.11, 16.42, 38.72], [3.82, 10.02, 38.09], [2.99, 14.77, 37.7], [1.13, 11.75, 37.21], [4.34, 16.81, 36.99], [3.85, 12.88, 37.38], [0.42, 9.75, 36.96], [1.02, 14.57, 36.71], [4.44, 8.2, 35.94], [5.1, 13.08, 35.54], [1.77, 9.85, 35.32], [3.64, 14.77, 35.38], [4.35, 11.03, 35.35], [5.16, 16.83, 34.99], [1.89, 12.65, 34.77], [0.87, 15.21, 34.0], [2.85, 11.05, 33.74], [3.54, 16.79, 33.55], [4.32, 12.93, 33.46], [3.64, 9.06, 33.45], [2.85, 14.71, 33.32], [0.83, 10.71, 32.92], [1.8, 13.32, 32.04], [4.96, 9.19, 31.71], [4.32, 14.9, 31.7], [3.52, 11.03, 31.7], [1.74, 16.08, 31.46], [4.85, 12.98, 31.21], [1.78, 8.83, 31.14], [0.64, 11.46, 30.19], [0.11, 16.1, 30.07], [3.32, 12.62, 29.59], [4.06, 9.12, 29.67], [0.78, 14.2, 29.55], [2.55, 10.62, 29.87], [3.47, 15.49, 29.27], [1.39, 9.53, 28.59]], "relaxed_positions_A": [[5.18, 17.96, 7.19], [2.6, 1.5, 6.94], [2.59, 1.5, 8.67], [3.5, 2.91, 9.25], [0.91, 1.58, 9.24], [0.77, 4.5, 9.25], [5.18, 2.99, 9.72], [5.18, 0.0, 11.46], [0.0, 2.99, 11.47], [0.0, 2.99, 13.21], [4.41, 4.49, 13.68], [4.27, 1.58, 13.68], [1.68, 2.91, 13.68], [2.59, 1.5, 14.16], [0.0, 0.0, 15.9], [2.59, 1.5, 15.9], [2.59, 1.5, 17.64], [3.5, 2.91, 18.12], [0.91, 1.58, 18.12], [0.77, 4.49, 18.12], [0.0, 2.99, 18.59], [0.0, 0.0, 20.33], [0.0, 2.99, 20.33], [0.0, 2.99, 22.07], [4.41, 4.49, 22.55], [4.27, 1.58, 22.55], [1.68, 2.91, 22.55], [2.58, 1.5, 23.02], [5.14, 0.07, 24.7], [2.56, 1.52, 24.75], [2.54, 1.58, 26.5], [3.51, 2.95, 26.89], [0.83, 1.58, 26.89], [0.83, 4.39, 26.9], [5.14, 2.99, 27.44], [2.59, 4.49, 7.19], [0.01, 5.98, 6.94], [5.18, 5.99, 8.67], [0.9, 7.4, 9.25], [3.51, 6.07, 9.24], [3.36, 8.99, 9.25], [2.59, 7.48, 9.72], [2.59, 4.49, 11.46], [2.59, 7.48, 11.47], [2.59, 7.48, 13.21], [1.82, 8.98, 13.68], [1.68, 6.07, 13.68], [4.27, 7.4, 13.68], [0.0, 5.99, 14.16], [2.59, 4.49, 15.9], [0.0, 5.99, 15.9], [0.0, 5.99, 17.64], [0.91, 7.4, 18.12], [3.5, 6.07, 18.12], [3.36, 8.98, 18.12], [2.59, 7.48, 18.59], [2.59, 4.49, 20.33], [2.59, 7.48, 20.33], [2.59, 7.48, 22.07], [1.82, 8.98, 22.55], [1.68, 6.07, 22.55], [4.27, 7.4, 22.55], [5.18, 5.98, 23.04], [2.65, 4.49, 24.78], [5.05, 5.97, 24.79], [0.17, 5.95, 26.52], [1.28, 7.3, 26.69], [3.83, 6.15, 27.35], [3.54, 9.01, 26.93], [2.81, 7.53, 27.49], [5.18, 8.98, 7.19], [2.6, 10.47, 6.94], [2.59, 10.48, 8.67], [3.5, 11.89, 9.25], [0.91, 10.56, 9.24], [0.77, 13.47, 9.25], [5.18, 11.97, 9.72], [5.18, 8.98, 11.46], [0.0, 11.97, 11.47], [0.0, 11.97, 13.21], [4.41, 13.47, 13.68], [4.27, 10.56, 13.68], [1.68, 11.89, 13.68], [2.59, 10.47, 14.16], [0.0, 8.98, 15.9], [2.59, 10.47, 15.9], [2.59, 10.47, 17.64], [3.5, 11.89, 18.12], [0.91, 10.56, 18.12], [0.77, 13.47, 18.12], [0.0, 11.97, 18.59], [0.0, 8.98, 20.33], [0.0, 11.97, 20.33], [0.0, 11.97, 22.07], [4.41, 13.47, 22.55], [4.27, 10.56, 22.55], [1.68, 11.89, 22.55], [2.6, 10.48, 23.02], [0.08, 9.0, 24.74], [2.68, 10.47, 24.76], [2.78, 10.54, 26.49], [3.68, 11.96, 26.92], [1.06, 10.77, 26.86], [0.74, 13.64, 27.25], [0.1, 12.06, 27.61], [2.59, 13.47, 7.19], [0.01, 14.96, 6.94], [5.18, 14.96, 8.67], [0.9, 16.38, 9.25], [3.51, 15.04, 9.24], [3.36, 0.01, 9.25], [2.59, 16.46, 9.72], [2.59, 13.47, 11.46], [2.59, 16.46, 11.47], [2.59, 16.46, 13.21], [1.82, 17.96, 13.68], [1.68, 15.05, 13.68], [4.27, 16.38, 13.68], [5.18, 14.96, 14.16], [2.59, 13.47, 15.9], [5.18, 14.96, 15.9], [5.18, 14.96, 17.64], [0.91, 16.38, 18.12], [3.5, 15.05, 18.12], [3.36, 0.0, 18.12], [2.59, 16.46, 18.59], [2.59, 13.47, 20.33], [2.59, 16.46, 20.33], [2.59, 16.46, 22.07], [1.82, 17.96, 22.55], [1.68, 15.05, 22.55], [4.27, 16.38, 22.55], [5.19, 14.95, 23.04], [2.58, 13.46, 24.8], [5.2, 14.82, 24.79], [5.12, 15.01, 26.52], [0.83, 16.5, 26.81], [3.41, 15.19, 26.84], [3.3, 0.06, 26.92], [2.47, 16.57, 27.34], [2.73, 8.19, 38.77], [4.51, 4.6, 39.16], [3.89, 0.75, 38.98], [2.03, 6.21, 39.06], [5.13, 2.66, 38.64], [4.66, 7.47, 38.73], [1.2, 1.07, 38.11], [0.37, 5.82, 37.71], [3.69, 2.8, 37.23], [1.71, 7.86, 37.01], [1.22, 3.93, 37.39], [2.98, 0.8, 36.97], [3.58, 5.62, 36.72], [1.81, 17.21, 35.96], [2.48, 4.13, 35.55], [4.33, 0.9, 35.34], [1.01, 5.82, 35.39], [1.72, 2.08, 35.36], [2.53, 7.88, 35.0], [4.45, 3.7, 34.78], [3.47, 6.24, 34.02], [0.38, 2.21, 33.64], [0.96, 7.83, 33.57], [1.79, 3.99, 33.49], [1.03, 0.17, 33.42], [0.28, 5.81, 33.3], [3.6, 1.78, 32.87], [4.53, 4.32, 32.04], [2.6, 0.1, 31.91], [1.78, 5.9, 31.66], [1.25, 2.18, 31.57], [4.34, 7.17, 31.53], [2.61, 4.02, 31.11], [4.61, 17.83, 31.1], [3.73, 2.46, 29.98], [2.74, 7.22, 30.09], [0.97, 3.94, 29.61], [2.17, 0.25, 29.82], [3.5, 5.31, 29.55], [0.4, 1.52, 29.8], [0.87, 6.87, 29.3], [5.11, -0.06, 28.47], [0.14, 17.17, 38.77], [1.92, 13.58, 39.16], [1.3, 9.73, 38.98], [4.62, 15.19, 39.06], [2.54, 11.64, 38.64], [2.07, 16.45, 38.73], [3.79, 10.05, 38.11], [2.96, 14.8, 37.71], [1.1, 11.78, 37.23], [4.3, 16.84, 37.01], [3.81, 12.91, 37.39], [0.38, 9.78, 36.97], [0.99, 14.6, 36.72], [4.4, 8.23, 35.96], [5.07, 13.11, 35.55], [1.74, 9.87, 35.34], [3.6, 14.8, 35.39], [4.31, 11.06, 35.36], [5.12, 16.86, 35.0], [1.85, 12.68, 34.78], [0.86, 15.23, 34.02], [2.83, 11.1, 33.74], [3.51, 16.83, 33.56], [4.29, 12.96, 33.47], [3.6, 9.09, 33.46], [2.82, 14.76, 33.31], [0.81, 10.74, 32.92], [1.77, 13.34, 32.05], [4.93, 9.22, 31.74], [4.34, 14.97, 31.74], [3.51, 11.07, 31.69], [1.72, 16.12, 31.48], [4.81, 13.02, 31.21], [1.77, 8.83, 31.15], [0.61, 11.49, 30.18], [0.1, 16.22, 29.93], [3.32, 12.66, 29.58], [4.06, 9.16, 29.7], [0.75, 14.26, 29.56], [2.53, 10.64, 29.86], [3.37, 15.51, 29.33], [1.36, 9.49, 28.62]], "largest_force_eV_per_A": 0.048}, "run_times": ["structure search with the learned potential PET-MAD and D3 (224 atoms): 640 s on 16 vCPUs (Intel Xeon).", "r²SCAN+rVV10 potentials and edges of a bulk crystal in our DFT code (14 atoms): 6 s on 16 vCPUs (AMD EPYC).", "HSE06 band edges of a bulk crystal in our DFT code (14 atoms): 11 s on 16 vCPUs (AMD EPYC).", "r²SCAN+rVV10 relaxation of a slab in our DFT code, 7 runs (84 to 224 atoms): 133 to 3,594 s each on 16 vCPUs (AMD EPYC, Intel Xeon).", "r²SCAN+rVV10 single point of a slab in our DFT code, 7 runs (84 to 224 atoms): 70 to 1,027 s each on 16 vCPUs (AMD EPYC, Intel Xeon)."]}